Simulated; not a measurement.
{"formula": "Ag(AsF6)2", "space_group": "P-1", "property": "Bader charges", "method": {"name": "r²SCAN+rVV10, with Bader's analysis of the density", "program": "our DFT code", "known_error": "In our tests on over 100 crystals, our DFT code's and VASP's mean charges of an element differed by 0.01 e in the median, and by about 0.3 e at most, in perchlorates, where our DFT code's match a calculation with all the electrons."}, "notes": ["A Bader charge is not an oxidation state: in a salt it's usually smaller, and in an alloy it also counts how the atoms share the space.", "Our own script averages the atoms' charges, and gives any maximum of the density on a bond between two like atoms of a non-metal or metalloid to those atoms.", "The remaining notes are on the crystal's structure and ground state.", "Without a U, the gap in r²SCAN+rVV10 of a compound with moments on an open d shell can be several times too narrow.", "r²SCAN+rVV10 can choose the wrong magnetic order, or give one to a crystal that really has none."], "caution": "The crystal's structure or ground state is in some doubt; see the notes after the results.", "structure": {"cell": {"a": 4.98, "b": 5.142, "c": 8.286, "alpha": 75.84, "beta": 88.8, "gamma": 67.5}, "sites": [["Ag", "1a", 0, 0, 0], ["As", "2i", 0.2451, 0.5225, 0.7332], ["F", "2i", 0.1174, 0.271, 0.2671], ["F", "2i", 0.1862, 0.2899, 0.6383], ["F", "2i", 0.2154, 0.2889, 0.9359], ["F", "2i", 0.2946, 0.7476, 0.5606], ["F", "2i", 0.3119, 0.7319, 0.8654], ["F", "2i", 0.3842, 0.688, 0.2285]], "relaxed_in": "r²SCAN+rVV10", "starting_structure": "a guess, made by putting other elements into another crystal's structure, and relaxing or resizing it with learned potentials"}, "values": {"mean_charges_e": {"Ag": 1.37, "As": 3.25, "F": -0.66}, "mean_basin_volumes_Å3": {"Ag": 14.9, "As": 5.1, "F": 13.6}}, "ground_state": {"method": "r²SCAN+rVV10", "program": "our DFT code", "energy_above_hull_meV_per_atom": 0, "magnetic_order": "ferromagnetic", "kind_of_order_is_decided_in_this_method": false}, "notes_on_the_results": {"notes": ["The remaining notes are on the crystal's structure and ground state.", "The magnetic order is undecided, since the lowest states are too close to rank with confidence."]}, "run_times": {"this_property": ["Our DFT code, r²SCAN+rVV10 single point with Bader charges (15 atoms, 216 k-points, spin-polarised): 39 s on 16 vCPUs (AMD EPYC)."]}}